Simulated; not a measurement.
{"formula": "SrLa2RhO6", "space_group": "P2_1/c", "property": "orbital make-up of the electronic states", "method": {"name": "r²SCAN, with Löwdin's projections of the states", "program": "our DFT code", "known_error": "In our tests on 61 crystals, our DFT code and VASP agreed within 0.05 eV on a centre and 1 point on a share nine times in ten, but another choice of orbitals often changes a share by 10 to 60% of itself, and typically moves a centre by 0.1 eV, or by 0.3 for an early metal's d and 0.7 for a metal's p."}, "notes": ["Our DFT code projects the states on free atoms' orbitals, made orthogonal by Löwdin's method, and our own script averages over energy, so counts and shares are approximate.", "A shell's centre is the mean energy of the middle 80% of its filled states, over all its element's atoms, and its marks are the means around their 10% and 90% points. Its count includes its share of the bonds, so a formally empty shell has one too.", "What a shell has below the lowest energy that is counted, as in the 2s bands of N, O and F, is left out, so its count can be short.", "Energies are from the valence-band top, and states are counted down to −12 eV. A shell may have gaps between its marks, so its centre is a mean and needn't be a level. Weight in a distant band can pull a mark far out, and the centre too.", "The shares of the highest filled and the lowest empty state are means over any states that are degenerate with them. Those within 0.3 eV can differ, since a flatter band nearby can outweigh that state.", "The rest of the states lies in shells that aren't named, such as most elements' outer s, or in no orbital, as between the atoms. Most metals' empty p shells aren't projected on, so their neighbours' counts and shares take in part of that weight.", "The empty d shell of Sr is projected on for the shares, and not for the counts.", "The d shells of Sr and La are wide enough to take in part of the neighbours' states, so their weight in the filled states can be too high.", "The f shell of La is empty in the free atom, so its count is mixed in from other states, and its weight in the filled states depends much on the projection.", "The remaining notes are on the crystal's structure and ground state.", "r²SCAN can choose the wrong magnetic order, or give one to a crystal that really has none."], "caution": "The crystal's structure or ground state is in some doubt; see the notes after the results.", "values": {"filled_shells": {"La 5d": {"electrons_per_atom": 1.2, "centre_eV": -3.37, "lower_mark_eV": -5.0, "upper_mark_eV": -1.5}, "La 4f": {"electrons_per_atom": 0.2, "centre_eV": -2.49, "lower_mark_eV": -4.4, "upper_mark_eV": -0.9}, "Rh 4d": {"electrons_per_atom": 6.9, "centre_eV": -3.28, "lower_mark_eV": -5.5, "upper_mark_eV": -0.3}, "O 2p": {"electrons_per_atom": 4.9, "centre_eV": -2.97, "lower_mark_eV": -5.0, "upper_mark_eV": -1.4}}, "shares_within_0.3_eV_of_the_valence_band_top_percent": {"Rh 4d": 55, "O 2p": 37, "La 5d": 3, "La 4f": 1, "Sr 4d": 1, "the rest": 2}, "shares_within_0.3_eV_of_the_conduction_band_bottom_percent": {"Rh 4d": 61, "O 2p": 32, "La 5d": 3, "La 4f": 1, "Sr 4d": 1, "the rest": 2}, "shares_of_the_highest_filled_state_percent": {"Rh 4d": 52, "O 2p": 42, "La 4f": 2, "La 5d": 2, "the rest": 2}, "shares_of_the_lowest_empty_state_percent": {"Rh 4d": 61, "O 2p": 29, "La 5d": 4, "Sr 4d": 3, "La 4f": 1, "the rest": 2}, "other_spins_edge_below_the_valence_band_top_eV": 0.24, "other_spins_edge_above_the_conduction_band_bottom_eV": 1.87, "top_and_bottom_have_opposite_spins": false}, "structure": {"cell": {"a": 5.721, "b": 6.115, "c": 10.143, "beta": 125.21}, "sites": [["La", "4e", 0.2246, 0.0587, 0.7463], ["Sr", "2a", 0, 0, 0], ["Rh", "2d", 0.5, 0, 0.5], ["O", "4e", 0.1647, 0.1755, 0.4465], ["O", "4e", 0.2498, 0.721, 0.4193], ["O", "4e", 0.4077, 0.0632, 0.2809]], "relaxed_in": "r²SCAN", "starting_structure": "a guess, made by putting other elements into a known structure and scaling its cell"}, "ground_state": {"method": "r²SCAN", "program": "our DFT code", "energy_above_hull_meV_per_atom": 68, "magnetic_order": "ferromagnetic"}, "notes_on_the_results": {"notes": ["The remaining notes are on the crystal's structure and ground state.", "The crystal's relaxation moved far from the starting structure.", "Without a U, the gap in r²SCAN of a compound with moments on an open d shell can be several times too narrow.", "The ground state leaves out spin–orbit coupling, which is strong on Rh, and can change or remove the moments, and with them the order and any gap."]}, "run_times": {"this_property": ["Our DFT code, r²SCAN single point with density of states, 2 runs (20 atoms, 100 k-points, 630-point k-mesh for the density of states, spin-polarised): 76 s to 1.9 min each on 16 vCPUs (AMD EPYC).", "Of these, the runs added for the analysis of the shells (methods run: r²SCAN) used 31 vCPU-minutes.", "Of these, the runs added for the analysis of the band edges (methods run: r²SCAN) used 20 vCPU-minutes.", "A calculation may also rest on runs that weren't added for it."]}}